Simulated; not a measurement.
{"material": "P-3m1 La₂O₃(0001) on P-3m1 SrMg₂N₂(0001)", "family": "junctions of semiconductors and insulators", "design": {"substrate": "SrMg2N2", "film": "La2O3", "fit": 1}, "method": "One abrupt interface between two stoichiometric slabs in vacuum, at 0 K, with the film strained to the substrate. Each crystal was relaxed beforehand in r²SCAN+rVV10 in VASP. The learned potential PET-MAD ranked its faces and endings, and with D3 chose the arrangement, and but for a ferromagnet set the film's thinning and inner displacements and each slab's far face, which DFT holds as they are. r²SCAN+rVV10 in our DFT code (PAW, 480 eV, dipole correction) relaxed up to 6 Å on each side of the interface, and the same atoms of each slab alone, for up to three pairs of endings. The values are those of the pair with the highest work of separation less what its two cuts cost in the potential. Band edges are those of the unstrained bulk crystals in HSE06, plus any spin–orbit shift from r²SCAN in VASP, lined up by the atoms' potentials in each slab's middle, and followed to the interface along any field there.", "check_against_measurements": {"summary": "The valence offsets were compared with published measurements on 103 pairs, whatever face was measured, and the conduction offsets on 40, many of them derived from measured gaps. They were 0.91 and 0.93 eV off (root mean square). Half of the valence offsets were within 0.38 eV, but 19 missed by over 1 eV, and the worst by 3.9 eV. Sorted afterwards, those with a face that is said to be made neutral by a partly filled plane, or with a warning of a field, did no better than predicting no change, and those with a gap of over 6 eV were about 1.2 eV off. The work and the dipole are unchecked. About a fifth of the library was added after this comparison: most of its magnets, ordered alloys and semimetals, every crystal of over 24 atoms, and those with Pr, Nd or a noble gas.", "properties": {"valence offset": {"bar": "missed, with a mean error in a change of 0.92 eV, against a bar of 0.35 and 1.76 for predicting no change", "least_change_taken_as_resolved": "0.95 eV"}, "conduction offset": {"bar": "missed, with a mean error in a change of 0.70 eV, against a bar of 0.35 and 1.42 for predicting no change", "least_change_taken_as_resolved": "0.95 eV"}}}, "warnings": ["Nothing tests whether the two crystals would react, or whether this interface could be grown. Other faces, endings or oxygen contents can give very different values."], "substrate": {"formula": "SrMg2N2", "space_group": "P-3m1", "lattice_lengths_A": [3.603, 3.603, 6.334], "face": "(0001)", "cells_in_the_ending": 1, "outer_planes_before_relaxing": "Mg, N at 0.6 Å, Sr at 2.3 Å", "hse06_gap_eV": 2.95, "spin_orbit_coupling_included": true, "bare_ionisation_energy_eV": 3.93, "bare_electron_affinity_eV": 0.99}, "film": {"formula": "La2O3", "space_group": "P-3m1", "lattice_lengths_A": [3.924, 3.924, 6.077], "face": "(0001)", "cells_in_the_ending": 1, "outer_planes_before_relaxing": "O, La at 0.7 Å, O at 2.1 Å", "hse06_gap_eV": 5.27, "spin_orbit_coupling_included": true, "bare_ionisation_energy_eV": 5.95, "bare_electron_affinity_eV": 0.68}, "fit": "7 cells of La₂O₃(0001) on 9 of SrMg₂N₂(0001), with [41-50] along [11-20], in 101.2 Å² and 240 atoms; the film is strained by +4.1% and +4.1% in the plane and −5.6% along its normal", "values": {"valence_offset_eV": -2.16, "conduction_offset_eV": 0.17, "work_of_separation_J_per_m2": 0.87, "shortest_distance_across_A": 2.0, "interface_dipole_eV": -0.14, "alignment": "straddling (type I), with the lower conduction edge in SrMg₂N₂ and the higher valence edge in SrMg₂N₂"}, "standard_errors": {}, "definitions": {"valence_offset_eV": "The film's valence edge less the substrate's.", "conduction_offset_eV": "The film's conduction edge less the substrate's.", "work_of_separation_J_per_m2": "The energy to part the interface into two relaxed slabs, with the film still strained.", "shortest_distance_across_A": "The shortest distance between an atom of the substrate and one of the film.", "interface_dipole_eV": "How far joining raises the film's levels against the substrate's, from where a common vacuum level puts them."}, "search": ["the learned potential PET-MAD, with D3's dispersion, relaxed 32 placings, and has a work of separation of 1.08 J/m² for this one", "SrMg₂N₂ ends, before relaxing and in one cell of its face, in Mg, N at 0.6 Å, Sr at 2.3 Å", "La₂O₃ ends, before relaxing and in one cell of its face, in O, La at 0.7 Å, O at 2.1 Å"], "other_endings": [], "bonding": "shortest distance across 2.00 Å (O–Mg, the film's atom first); contacts within 1.17 times their covalent radii and 0.7 Å of both atoms' shortest: O–Mg 6.9 per nm² at 2.00–2.08 Å, La–N 5.9 per nm² at 2.78–3.13 Å, La–Mg 4.0 per nm² at 3.10–3.43 Å", "structure": {"cell_A": [[10.808, 0.0, 0.0], [-5.404, 9.36, 0.0], [0.0, 0.0, 48.0]], "symbols": "Mg N Sr N Mg Mg N Sr N Mg Mg N Sr N Mg Mg N Sr N Mg Mg N Sr N Mg Mg N Sr N Mg Mg N Sr N Mg Mg N Sr N Mg Mg N Sr N Mg Mg N Sr N Mg Mg N Sr N Mg Mg N Sr N Mg Mg N Sr N Mg Mg N Sr N Mg Mg N Sr N Mg Mg N Sr N Mg Mg N Sr N Mg Mg N Sr N Mg Mg N Sr N Mg Mg N Sr N Mg Mg N Sr N Mg Mg N Sr N Mg Mg N Sr N Mg Mg N Sr N Mg Mg N Sr N Mg Mg N Sr N Mg Mg N Sr N Mg O La O La O O La O La O O La O La O O La O La O O La O La O O La O La O O La O La O O La O La O O La O La O O La O La O O La O La O O La O La O O La O La O O La O La O O La O La O O La O La O O La O La O O La O La O O La O La O O La O La O O La O La O", "substrate_atoms": 135, "positions_from_the_learned_potential_A": [[1.8, 1.04, 6.54], [-0.0, 2.08, 7.12], [0.01, 0.01, 8.89], [1.8, 1.04, 10.68], [-0.0, 2.08, 11.23], [1.8, 1.04, 12.88], [-0.0, 2.08, 13.44], [0.0, 0.0, 15.22], [1.8, 1.04, 17.0], [-0.0, 2.08, 17.56], [1.77, 1.07, 19.25], [0.0, 2.08, 19.84], [-5.34, 9.35, 21.8], [1.92, 1.25, 23.65], [-0.05, 2.12, 24.18], [-0.0, 4.16, 6.54], [-1.8, 5.2, 7.12], [-1.79, 3.13, 8.89], [0.0, 4.16, 10.68], [-1.8, 5.2, 11.23], [-0.0, 4.16, 12.88], [-1.8, 5.2, 13.44], [-1.8, 3.12, 15.22], [-0.0, 4.16, 17.0], [-1.8, 5.2, 17.56], [0.0, 4.12, 19.25], [-1.8, 5.2, 19.75], [8.97, 3.08, 21.75], [-0.21, 4.18, 23.45], [-2.11, 5.25, 24.03], [-1.8, 7.28, 6.54], [-3.6, 8.32, 7.12], [-3.59, 6.25, 8.89], [-1.8, 7.28, 10.68], [-3.6, 8.32, 11.23], [-1.8, 7.28, 12.88], [-3.6, 8.32, 13.44], [-3.6, 6.24, 15.22], [-1.8, 7.28, 17.0], [-3.6, 8.32, 17.56], [-1.81, 7.29, 19.2], [-3.61, 8.33, 19.77], [-3.57, 6.32, 21.52], [-1.74, 7.29, 23.06], [-3.11, 8.53, 24.0], [5.4, 1.04, 6.54], [3.6, 2.08, 7.12], [3.61, 0.01, 8.89], [5.41, 1.04, 10.68], [3.6, 2.08, 11.23], [5.4, 1.04, 12.88], [3.6, 2.08, 13.44], [3.6, 0.0, 15.22], [5.4, 1.04, 17.0], [3.6, 2.08, 17.56], [5.42, 1.04, 19.19], [3.6, 2.08, 19.75], [3.61, 0.1, 21.44], [5.37, 1.01, 23.07], [3.84, 2.33, 24.06], [3.6, 4.16, 6.54], [1.8, 5.2, 7.12], [1.81, 3.13, 8.89], [3.6, 4.16, 10.68], [1.8, 5.2, 11.23], [3.6, 4.16, 12.88], [1.8, 5.2, 13.44], [1.8, 3.12, 15.22], [3.6, 4.16, 17.0], [1.8, 5.2, 17.56], [3.58, 4.14, 19.23], [1.8, 5.19, 19.76], [1.78, 3.18, 21.82], [3.49, 4.44, 23.48], [1.37, 5.5, 23.96], [1.8, 7.28, 6.54], [-0.0, 8.32, 7.12], [0.01, 6.25, 8.89], [1.8, 7.28, 10.68], [-0.0, 8.32, 11.23], [1.8, 7.28, 12.88], [-0.0, 8.32, 13.44], [-0.0, 6.24, 15.22], [1.8, 7.28, 17.0], [-0.0, 8.32, 17.56], [1.79, 7.27, 19.2], [-0.0, 8.32, 19.72], [-0.09, 6.19, 21.45], [1.79, 7.33, 23.05], [0.01, 8.33, 23.49], [9.01, 1.04, 6.54], [7.21, 2.08, 7.12], [7.21, 0.01, 8.89], [9.01, 1.04, 10.68], [7.21, 2.08, 11.23], [9.01, 1.04, 12.88], [7.21, 2.08, 13.44], [7.21, 0.0, 15.22], [9.01, 1.04, 17.0], [7.21, 2.08, 17.56], [9.05, 1.05, 19.25], [7.22, 2.08, 19.75], [1.9, 9.32, 21.45], [9.1, 0.85, 23.48], [7.16, 1.61, 23.96], [7.2, 4.16, 6.54], [5.4, 5.2, 7.12], [5.41, 3.13, 8.89], [7.21, 4.16, 10.68], [5.4, 5.2, 11.23], [7.21, 4.16, 12.88], [5.4, 5.2, 13.44], [5.4, 3.12, 15.22], [7.21, 4.16, 17.0], [5.4, 5.2, 17.56], [7.23, 4.16, 19.23], [5.4, 5.2, 19.79], [5.47, 3.06, 21.5], [7.05, 3.94, 23.42], [5.42, 5.2, 23.71], [5.4, 7.28, 6.54], [3.6, 8.32, 7.12], [3.61, 6.25, 8.89], [5.41, 7.28, 10.68], [3.6, 8.32, 11.23], [5.4, 7.28, 12.88], [3.6, 8.32, 13.44], [3.6, 6.24, 15.22], [5.4, 7.28, 17.0], [3.6, 8.32, 17.56], [5.4, 7.3, 19.23], [3.6, 8.32, 19.76], [3.5, 6.21, 21.5], [5.74, 7.26, 23.57], [3.68, 8.03, 24.04], [2.3, 1.66, 41.46], [-0.02, 2.1, 40.95], [1.52, 3.9, 39.51], [2.29, 1.66, 38.14], [-0.02, 2.11, 37.54], [2.29, 1.66, 35.78], [-0.02, 2.1, 35.18], [1.52, 3.88, 33.79], [2.29, 1.66, 32.4], [-0.02, 2.1, 31.81], [2.25, 1.62, 29.97], [-0.03, 2.1, 29.44], [1.75, 3.89, 27.92], [2.2, 1.38, 26.52], [-0.07, 2.14, 26.18], [9.24, 0.32, 41.46], [6.93, 0.77, 40.95], [8.46, 2.56, 39.51], [9.24, 0.32, 38.14], [6.92, 0.77, 37.54], [9.24, 0.32, 35.78], [6.92, 0.77, 35.18], [8.47, 2.55, 33.79], [9.24, 0.32, 32.4], [6.92, 0.76, 31.81], [9.24, 0.36, 29.97], [6.8, 0.78, 29.45], [8.33, 2.75, 27.95], [9.05, 0.47, 26.64], [6.95, 1.09, 25.89], [-3.88, 7.01, 41.46], [4.61, 7.45, 40.95], [-4.66, 9.24, 39.51], [-3.88, 7.0, 38.14], [4.61, 7.45, 37.54], [-3.88, 7.01, 35.78], [4.61, 7.45, 35.18], [-4.66, 9.23, 33.79], [-3.88, 7.01, 32.4], [4.61, 7.45, 31.81], [-3.92, 6.93, 29.96], [4.62, 7.52, 29.43], [-4.87, 9.06, 27.84], [6.37, 7.13, 26.3], [4.01, 7.56, 25.99], [-0.02, 8.35, 41.46], [-2.33, 8.79, 40.95], [4.6, 1.22, 39.51], [-0.02, 8.34, 38.14], [-2.34, 8.79, 37.54], [-0.02, 8.34, 35.78], [-2.34, 8.79, 35.18], [4.61, 1.21, 33.79], [-0.02, 8.34, 32.4], [-2.34, 8.79, 31.81], [-0.03, 8.33, 30.17], [-2.26, 8.69, 29.43], [4.53, 0.66, 28.06], [-0.02, 8.35, 26.63], [-2.6, 8.59, 25.94], [3.07, 5.67, 41.46], [0.75, 6.12, 40.95], [2.29, 7.91, 39.51], [3.07, 5.67, 38.14], [0.75, 6.12, 37.54], [3.06, 5.67, 35.78], [0.75, 6.12, 35.18], [2.29, 7.9, 33.79], [3.06, 5.67, 32.4], [0.75, 6.11, 31.81], [3.18, 5.68, 29.97], [0.83, 6.22, 29.45], [1.9, 8.29, 28.05], [3.2, 5.14, 26.34], [1.02, 5.94, 25.88], [6.16, 3.0, 41.46], [3.84, 3.44, 40.95], [5.38, 5.23, 39.51], [6.15, 2.99, 38.14], [3.84, 3.44, 37.54], [6.15, 2.99, 35.78], [3.84, 3.44, 35.18], [5.38, 5.22, 33.79], [6.15, 2.99, 32.4], [3.84, 3.44, 31.81], [6.08, 3.09, 29.97], [3.75, 3.41, 29.42], [5.38, 5.22, 27.54], [6.53, 3.34, 26.39], [4.01, 2.89, 26.01], [-0.79, 4.33, 41.46], [7.7, 4.78, 40.95], [-1.57, 6.57, 39.51], [-0.79, 4.33, 38.14], [7.7, 4.78, 37.54], [-0.8, 4.33, 35.78], [7.7, 4.78, 35.18], [-1.57, 6.56, 33.79], [-0.8, 4.33, 32.4], [7.7, 4.78, 31.81], [-0.75, 4.31, 29.95], [7.73, 4.72, 29.44], [-0.99, 6.71, 28.02], [-0.55, 4.46, 26.67], [-2.73, 5.15, 25.98]], "relaxed_positions_A": [[1.8, 1.04, 6.54], [-0.0, 2.08, 7.12], [0.01, 0.01, 8.89], [1.8, 1.04, 10.68], [0.0, 2.08, 11.23], [1.8, 1.04, 12.88], [0.0, 2.08, 13.44], [0.0, 0.0, 15.22], [1.8, 1.04, 17.0], [0.0, 2.08, 17.56], [1.77, 1.07, 19.26], [0.0, 2.08, 19.88], [-5.35, 9.35, 21.8], [1.93, 1.26, 23.7], [-0.05, 2.12, 24.16], [-0.0, 4.16, 6.54], [-1.8, 5.2, 7.12], [-1.79, 3.13, 8.89], [0.0, 4.16, 10.68], [-1.8, 5.2, 11.23], [0.0, 4.16, 12.88], [-1.8, 5.2, 13.44], [-1.8, 3.12, 15.22], [0.0, 4.16, 17.0], [-1.8, 5.2, 17.56], [0.0, 4.12, 19.26], [-1.81, 5.2, 19.77], [8.96, 3.09, 21.76], [-0.23, 4.18, 23.5], [-2.13, 5.25, 24.03], [-1.8, 7.28, 6.54], [-3.6, 8.32, 7.12], [-3.59, 6.25, 8.89], [-1.8, 7.28, 10.68], [-3.6, 8.32, 11.23], [-1.8, 7.28, 12.88], [-3.6, 8.32, 13.44], [-3.6, 6.24, 15.22], [-1.8, 7.28, 17.0], [-3.6, 8.32, 17.56], [-1.8, 7.29, 19.2], [-3.61, 8.33, 19.79], [-3.57, 6.34, 21.51], [-1.73, 7.28, 23.07], [-3.1, 8.53, 23.99], [5.4, 1.04, 6.54], [3.6, 2.08, 7.12], [3.61, 0.01, 8.89], [5.41, 1.04, 10.68], [3.6, 2.08, 11.23], [5.4, 1.04, 12.88], [3.6, 2.08, 13.44], [3.6, 0.0, 15.22], [5.4, 1.04, 17.0], [3.6, 2.08, 17.56], [5.42, 1.04, 19.2], [3.6, 2.08, 19.77], [3.62, 0.1, 21.43], [5.36, 1.01, 23.07], [3.85, 2.35, 24.05], [3.6, 4.16, 6.54], [1.8, 5.2, 7.12], [1.81, 3.13, 8.89], [3.6, 4.16, 10.68], [1.8, 5.2, 11.23], [3.6, 4.16, 12.88], [1.8, 5.2, 13.44], [1.8, 3.12, 15.22], [3.6, 4.16, 17.0], [1.8, 5.2, 17.56], [3.59, 4.14, 19.23], [1.8, 5.19, 19.78], [1.78, 3.17, 21.83], [3.46, 4.47, 23.54], [1.37, 5.52, 23.96], [1.8, 7.28, 6.54], [-0.0, 8.32, 7.12], [0.01, 6.25, 8.89], [1.8, 7.28, 10.68], [0.0, 8.32, 11.23], [1.8, 7.28, 12.88], [0.0, 8.32, 13.44], [0.0, 6.24, 15.22], [1.8, 7.28, 17.0], [0.0, 8.32, 17.56], [1.79, 7.27, 19.2], [-0.0, 8.32, 19.74], [-0.09, 6.18, 21.45], [1.79, 7.34, 23.07], [0.01, 8.33, 23.49], [9.01, 1.04, 6.54], [7.21, 2.08, 7.12], [7.21, 0.01, 8.89], [9.01, 1.04, 10.68], [7.21, 2.08, 11.23], [9.01, 1.04, 12.88], [7.21, 2.08, 13.44], [7.21, 0.0, 15.22], [9.01, 1.04, 17.0], [7.21, 2.08, 17.56], [9.05, 1.05, 19.25], [7.21, 2.08, 19.77], [1.9, 9.32, 21.45], [9.11, 0.84, 23.54], [7.15, 1.6, 23.96], [7.2, 4.16, 6.54], [5.4, 5.2, 7.12], [5.41, 3.13, 8.89], [7.21, 4.16, 10.68], [5.4, 5.2, 11.23], [7.21, 4.16, 12.88], [5.4, 5.2, 13.44], [5.4, 3.12, 15.22], [7.21, 4.16, 17.0], [5.4, 5.2, 17.56], [7.23, 4.16, 19.23], [5.4, 5.2, 19.8], [5.48, 3.05, 21.49], [7.02, 3.89, 23.49], [5.41, 5.2, 23.72], [5.4, 7.28, 6.54], [3.6, 8.32, 7.12], [3.61, 6.25, 8.89], [5.41, 7.28, 10.68], [3.6, 8.32, 11.23], [5.4, 7.28, 12.88], [3.6, 8.32, 13.44], [3.6, 6.24, 15.22], [5.4, 7.28, 17.0], [3.6, 8.32, 17.56], [5.39, 7.3, 19.23], [3.61, 8.32, 19.78], [3.49, 6.2, 21.49], [5.76, 7.26, 23.59], [3.7, 8.01, 24.04], [2.3, 1.65, 41.39], [-0.01, 2.1, 40.87], [1.52, 3.89, 39.43], [2.3, 1.65, 38.07], [-0.02, 2.1, 37.47], [2.3, 1.65, 35.7], [-0.02, 2.1, 35.11], [1.53, 3.88, 33.72], [2.3, 1.65, 32.32], [-0.02, 2.1, 31.73], [2.27, 1.63, 29.91], [-0.02, 2.09, 29.34], [1.7, 3.88, 27.89], [2.2, 1.4, 26.46], [-0.06, 2.13, 26.17], [9.25, 0.32, 41.39], [6.94, 0.76, 40.87], [8.47, 2.55, 39.43], [9.25, 0.31, 38.07], [6.93, 0.76, 37.47], [9.25, 0.31, 35.7], [6.93, 0.76, 35.11], [8.47, 2.54, 33.72], [9.25, 0.31, 32.32], [6.93, 0.76, 31.73], [9.26, 0.34, 29.91], [6.82, 0.77, 29.35], [8.37, 2.69, 27.91], [9.06, 0.47, 26.56], [6.92, 1.05, 25.9], [-3.87, 7.0, 41.39], [4.62, 7.45, 40.87], [-4.65, 9.24, 39.43], [-3.87, 7.0, 38.07], [4.61, 7.45, 37.47], [-3.88, 7.0, 35.7], [4.62, 7.45, 35.11], [-4.65, 9.23, 33.72], [-3.88, 7.0, 32.32], [4.61, 7.44, 31.73], [-3.92, 6.92, 29.89], [4.61, 7.51, 29.33], [-4.8, 9.09, 27.84], [6.45, 7.11, 26.3], [4.06, 7.55, 26.02], [-0.01, 8.34, 41.39], [-2.33, 8.78, 40.87], [4.61, 1.22, 39.43], [-0.01, 8.33, 38.07], [-2.33, 8.78, 37.47], [-0.02, 8.34, 35.7], [-2.33, 8.78, 35.11], [4.61, 1.2, 33.72], [-0.02, 8.34, 32.32], [-2.33, 8.78, 31.73], [-0.02, 8.33, 30.11], [-2.27, 8.69, 29.34], [4.59, 0.72, 28.05], [-0.01, 8.34, 26.59], [-2.55, 8.59, 25.94], [3.08, 5.66, 41.39], [0.76, 6.11, 40.87], [2.29, 7.9, 39.43], [3.07, 5.66, 38.07], [0.75, 6.11, 37.47], [3.07, 5.66, 35.7], [0.76, 6.11, 35.11], [2.3, 7.89, 33.72], [3.07, 5.66, 32.32], [0.75, 6.11, 31.73], [3.17, 5.66, 29.9], [0.83, 6.21, 29.36], [1.91, 8.19, 28.04], [3.2, 5.2, 26.32], [1.01, 5.97, 25.89], [6.16, 2.99, 41.39], [3.85, 3.43, 40.87], [5.38, 5.23, 39.43], [6.16, 2.99, 38.07], [3.84, 3.44, 37.47], [6.16, 2.99, 35.7], [3.84, 3.43, 35.11], [5.39, 5.21, 33.72], [6.16, 2.99, 32.32], [3.84, 3.43, 31.73], [6.1, 3.08, 29.9], [3.78, 3.39, 29.33], [5.38, 5.22, 27.54], [6.49, 3.3, 26.36], [4.02, 2.91, 26.04], [-0.78, 4.33, 41.39], [7.71, 4.77, 40.87], [-1.57, 6.56, 39.43], [-0.79, 4.32, 38.07], [7.7, 4.77, 37.47], [-0.79, 4.32, 35.7], [7.7, 4.77, 35.11], [-1.56, 6.55, 33.72], [-0.79, 4.33, 32.32], [7.7, 4.77, 31.73], [-0.77, 4.3, 29.9], [7.75, 4.74, 29.35], [-1.08, 6.73, 28.02], [-0.56, 4.43, 26.6], [-2.75, 5.14, 26.02]], "largest_force_eV_per_A": 0.055}, "notes_on_the_results": {"warnings": ["In the slab of La₂O₃, the elements' potentials have shifted from the bulk's by amounts that differ by 0.33 eV, and their mean places its edges."]}, "run_times": ["structure search with the learned potential PET-MAD and D3 (240 atoms): 463 s on 16 vCPUs (AMD EPYC).", "r²SCAN+rVV10 potentials and edges of a bulk crystal in our DFT code, 2 runs (5 atoms): 6 s each on 16 vCPUs (AMD EPYC).", "HSE06 band edges of a bulk crystal in our DFT code, 2 runs (5 atoms): 7 to 9 s each on 16 vCPUs (AMD EPYC, Intel Xeon).", "r²SCAN+rVV10 relaxation of a slab in our DFT code, 3 runs (105 to 240 atoms): 110 to 1,179 s each on 16 vCPUs (AMD EPYC).", "r²SCAN+rVV10 single point of a slab in our DFT code, 3 runs (105 to 240 atoms): 60 to 225 s each on 16 vCPUs (AMD EPYC, Intel Xeon)."]}